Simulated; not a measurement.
{"property": "nucleation of a metal on a surface: a small cluster, flat against heaped", "metal": "Cu", "atoms": 2, "substrate": "Ta(110)", "series": ["Cu clusters on Ta(110), by the number of atoms", "Clusters of 2 atoms on Ta(110), by the metal", "Clusters of 2 Cu atoms, by the substrate"], "slab": "The slab was cut from the bulk crystal, and its lowest 48 atoms are held. Its cell has 96 atoms.", "method": "Plane-wave PAW DFT, with a dipole correction, a 3×3 k-mesh and 0.15 eV of Gaussian smearing, from which the energies are extrapolated to none. r²SCAN+rVV10 (cutoff 450 eV) chose the structures. RPBE (420 eV) and PBEsol (420 eV) relaxed those again wherever they give a value, with no wider search. Each of these has its own lattice constant. In the DFT code each final energy had a search for lower electronic states with collinear spins, which doesn't try every magnetic order. There is no spin–orbit, zero-point or thermal term, and no vibrations were calculated. The free atom is in each method's lowest state, which needn't be the real atom's.", "search": "The learned potentials PET-MAD-S v1.6.0 and PET-OMat-S v1.0.0 (with D3) relaxed 200 random, grown and altered starts, and any that split or came within 4.3 Å of its periodic image was dropped. r²SCAN+rVV10 at 450 eV on a 2×2 k-mesh shifted off Γ began to relax 6 of their low structures, and went on with 3, of which 1 had the full settings. A potential also chose some of the relaxations' steps, but every structure here ends on DFT's own forces (at most 0.06 eV/Å, or 0.08 in the other relaxed methods).", "definitions": "A cluster is heaped if an atom sits on top of others, or stands over 1.2 Å above one and clearly further from the slab, so an upright one counts. Any other is called flat, and can be tilted, puckered or even three-dimensional. Either may be a saddle. One under which a bond of the slab has parted counts apart, as reacted. Reactions, alloying and defects weren't searched for. But for their difference, the energies are of the lower of flat and heaped, and a positive binding is a gain.", "known_errors": "This method missed our own marks against measurements. In r²SCAN+rVV10, dimers' binding on metals had a median error of 47% (0.09 eV; always guessing the measured median gives 34%), too strong in 6 of 14, with the right sign in 10 of 11 changes over 0.1 eV. Lone atoms' binding, nearly all on metals, had a median error of 26% (0.53 eV; always guessing the measured median gives 15%), too strong in 21 of 26, with the right sign in 48 of 62 changes over 0.1 eV. Whether the flat cluster of six is the lower gave the observed wetting in 50 of 59 pairs, and wrongly said 'wets' in 9 and 'does not wet' in 0, while guessing that metals alone are wetted gets 50. No nitride, silica or passivated face was among these. A search of twice the effort from another seed, on 25 random pairs of this sort, ended over 0.1 eV lower for 8 of 129 structures and as much higher for 1 (by at most 1.2 eV, or 11% of that one's binding against free atoms). It found 6 forms that the first hadn't, and missed 3. With a denser mesh (and a metal one layer thicker) or a wider sheet, the binding per atom of 12 clusters of four against free atoms moved by at most 0.09 eV (2%). Heaped less flat moved by at most 0.11 eV (10% of its mean size), but for one case whose new search missed the lowest heap, by 2.0 eV.", "energies_eV": {"binding per atom, against lone adatoms": {"r²SCAN+rVV10": 0.05, "RPBE": 0.02, "PBEsol": 0.07}, "binding of the last atom, against a lone adatom": {"r²SCAN+rVV10": 0.1, "RPBE": 0.03, "PBEsol": 0.13}, "energy per atom over the bulk metal": {"r²SCAN+rVV10": -0.01, "RPBE": -0.24, "PBEsol": 0.02}, "binding per atom, against free atoms": {"r²SCAN+rVV10": 4.14, "RPBE": 3.27, "PBEsol": 4.06}}, "agreement_on_the_sign": {"binding per atom, against lone adatoms": "too close to tell, as a value is within 0.04 eV of zero"}, "forms_not_found": {"heaped": "The potentials' search gave no heaped structure, so DFT tried none."}, "structures_in_r²SCAN+rVV10": {"surface_cell_ang": [[11.41, -8.07], [7.61, 10.76]], "flat": {"shape": "a line", "raised_atoms": 0, "distances_between_neighbours_ang": [2.57], "each_atom's_nearest_in_the_slab_ang": ["Ta 2.55, Ta 2.59, Ta 2.82", "Ta 2.56, Ta 2.59, Ta 2.81"], "heights_over_the_clean_slab's_highest_atom_but_H_ang": [1.9, 1.9], "largest_move_of_a_slab_atom_but_H_ang": 0.1, "bader_charge_e": -0.85, "atoms'_Hirshfeld_moments_muB": [0.0, 0.0], "moment_of_the_cell_muB": 0.0, "work_function_eV": 4.77, "binding_within_the_cluster_lifted_off_and_frozen_eV": 1.83, "binding_of_that_frozen_cluster_to_the_slab_eV": 6.45, "distance_to_its_periodic_image_ang": 11.7, "atoms_from_its_middle_ang": ["Cu 0.31 -1.25 0.00", "Cu -0.31 1.25 0.00"], "nearest_slab_atoms_ang": ["Ta 1.45 0.08 -1.86", "Ta -1.46 -0.08 -1.86", "Ta -0.51 -2.78 -1.91", "Ta 0.50 2.79 -1.91", "Ta 2.33 -2.65 -1.84", "Ta -2.34 2.66 -1.84"]}}, "lone_adatom": {"binding_against_the_free_atom_eV": {"r²SCAN+rVV10": 4.09, "RPBE": 3.26, "PBEsol": 3.99}, "in_r²SCAN+rVV10": {"each_atom's_nearest_in_the_slab_ang": ["Ta 2.56, Ta 2.56, Ta 2.91, Ta 2.93"], "heights_over_the_clean_slab's_highest_atom_but_H_ang": [1.88], "largest_move_of_a_slab_atom_but_H_ang": 0.08, "bader_charge_e": -0.45, "atoms'_Hirshfeld_moments_muB": [0.0], "moment_of_the_cell_muB": 0.0, "work_function_eV": 4.85}}, "free_atom's_unpaired_electrons": {"r²SCAN+rVV10": 1.0, "RPBE": 1.0, "PBEsol": 1.0}, "bulk_metal_cohesive_energy_eV": {"r²SCAN+rVV10": 4.14, "RPBE": 3.04, "PBEsol": 4.08}, "clean_slab_in_r²SCAN+rVV10": {"work_function_eV": 4.99}, "run_times": ["search for a cluster's structures on the learned potential PET-MAD-S v1.6.0, 2 runs (97 to 98 atoms): 131 to 394 s each on 8 vCPUs (AMD EPYC).", "search for a cluster's structures on the learned potential PET-OMat-S v1.0.0, 2 runs (97 to 98 atoms): 73 to 194 s each on 8 vCPUs (AMD EPYC, Intel Xeon).", "r²SCAN+rVV10 points of a first look at a cluster (first steps chosen on PET-MAD-S v1.6.0, corrected to them), in the DFT code, 2 runs (98 atoms): 313 to 366 s each on 8 vCPUs (AMD EPYC).", "r²SCAN+rVV10 points of a first look at a cluster (first steps chosen on PET-OMat-S v1.0.0, corrected to them), in the DFT code, 2 runs (97 to 98 atoms): 167 to 173 s each on 16 vCPUs (AMD EPYC).", "r²SCAN+rVV10 points of a first look at a cluster (first steps chosen on PET-OMat-S v1.0.0, corrected to them), in the DFT code, 4 runs (97 to 98 atoms): 370 to 403 s each on 8 vCPUs (AMD EPYC).", "r²SCAN+rVV10 points that relax a cluster (first steps chosen on PET-MAD-S v1.6.0, corrected to them), in the DFT code (98 atoms): 579 s on 8 vCPUs (AMD EPYC).", "r²SCAN+rVV10 points that relax a cluster (first steps chosen on PET-OMat-S v1.0.0, corrected to them), in the DFT code (98 atoms): 449 s on 8 vCPUs (AMD EPYC).", "r²SCAN+rVV10 points that relax a cluster, with the search for lower states (first steps chosen on PET-MAD-S v1.6.0, corrected to them), in the DFT code, 2 runs (97 to 98 atoms): 814 to 882 s each on 32 vCPUs (AMD EPYC).", "RPBE points that relax a cluster, with the search for lower states (first steps chosen on PET-MAD-S v1.6.0, corrected to them), in the DFT code, 2 runs (97 to 98 atoms): 397 to 590 s each on 32 vCPUs (AMD EPYC).", "PBEsol points that relax a cluster, with the search for lower states (first steps chosen on PET-MAD-S v1.6.0, corrected to them), in the DFT code, 2 runs (97 to 98 atoms): 302 to 466 s each on 32 vCPUs (AMD EPYC).", "r²SCAN+rVV10 single points of a cluster lifted off its slab, with the search for lower states, in the DFT code (2 atoms): 42 s on 8 vCPUs (AMD EPYC).", "r²SCAN+rVV10 relaxation of a bulk metal in the DFT code, 2 runs (1 atoms): 8 to 12 s each on 8 vCPUs (AMD EPYC).", "r²SCAN+rVV10 relaxation of a clean slab (96 atoms): 1,043 s on 32 vCPUs (AMD EPYC).", "test of whether clusters break a slab's bonds, on the learned potential PET-MAD-S v1.6.0 (100 atoms): 132 s on 4 vCPUs (AMD EPYC).", "test of whether clusters break a slab's bonds, on the learned potential PET-OMat-S v1.0.0 (100 atoms): 87 s on 4 vCPUs (AMD EPYC).", "r²SCAN+rVV10 points of a first look at a cluster (first steps chosen on PET-MAD-S v1.6.0, corrected to them), in the DFT code (97 atoms): 197 s on 16 vCPUs (AMD EPYC).", "RPBE relaxation of a bulk metal in the DFT code, 2 runs (1 atoms): 6 to 9 s each on 8 vCPUs (AMD EPYC).", "RPBE relaxation of a clean slab, 2 runs (96 atoms): 118 to 890 s each on 16 vCPUs (AMD EPYC).", "PBEsol relaxation of a bulk metal in the DFT code, 2 runs (1 atoms): 7 to 8 s each on 8 vCPUs (AMD EPYC).", "PBEsol relaxation of a clean slab, 2 runs (96 atoms): 61 to 796 s each on 16 vCPUs (AMD EPYC).", "r²SCAN+rVV10 single point of a clean slab, with the search for lower states, in the DFT code (96 atoms): 1,718 s on 16 vCPUs (AMD EPYC).", "r²SCAN+rVV10 states of a free atom in the DFT code (1 atoms): 31 s on 8 vCPUs (AMD EPYC).", "RPBE single point of a clean slab, with the search for lower states, in the DFT code (96 atoms): 978 s on 16 vCPUs (AMD EPYC).", "RPBE states of a free atom in the DFT code (1 atoms): 11 s on 8 vCPUs (AMD EPYC).", "PBEsol single point of a clean slab, with the search for lower states, in the DFT code (96 atoms): 1,102 s on 16 vCPUs (AMD EPYC).", "PBEsol states of a free atom in the DFT code (1 atoms): 11 s on 8 vCPUs (AMD EPYC)."]}